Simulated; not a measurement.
{"series": "The ideal strength of C54 crystals in tension along [0 0 1]", "what_changes": "the crystal", "about": "These values are gathered from the members' own records, and the series may have further members that aren't given here. A pair of members is compared in the methods that have both. The methods disagree on it if two put it in opposite orders, each by more than any stated margin, and it's otherwise too close to tell if one is within that margin. Signs are counted likewise. A percentage is null where the mean size is within the margin. Agreement between methods doesn't show that they're right.", "quantities": [{"quantity": "the peak stress, in GPa", "methods_and_checks": [{"for": ["C54 TiSi2"], "about": "The ideal strength is the first peak of the true stress against the engineering strain, along a path that keeps the cell's periodicity and the symmetry that the load leaves. It is an upper bound for a crystal with no defects, and real ones usually fail far below it. Each functional followed its own path in VASP 6.6.1 (a patched build). On the cases calculated so far, the main method missed its check against published measurements, most of them taken from abstracts or at second hand: the limit in tension should be at least the strength of the best whiskers, nanowires and sheets, and was 2.4 times that at the median of 31 axes. But it was over 10% below in 5, mostly fcc metals along [1 1 0], whose measurements are themselves doubtful. Over all, the order was right in 84% of the pairs whose measurements differ by over 30%."}, {"for": ["C54 RuAl2"], "about": "The ideal strength is the first peak of the true stress against the engineering strain, along a path that keeps the cell's periodicity and the symmetry that the load leaves. It is an upper bound for a crystal with no defects, and real ones usually fail far below it. Each functional followed its own path in VASP 6.6.1 (a patched build), but any value of HSE06's is an estimate from a single point. On the cases calculated so far, the main method missed its check against published measurements, most of them taken from abstracts or at second hand: the limit in tension should be at least the strength of the best whiskers, nanowires and sheets, and was 2.4 times that at the median of 31 axes. But it was over 10% below in 5, mostly fcc metals along [1 1 0], whose measurements are themselves doubtful. Over all, the order was right in 84% of the pairs whose measurements differ by over 30%."}], "members": [{"member": "C54 TiSi2", "note": "In r²SCAN the path becomes unstable at very roughly 8.5% strain and 23.4 GPa, which is 75% of its highest stress, by a long elastic wave that runs along about (1, 0, 0) in x, y and z and moves the atoms along (0, 0, 1). The tests place it only between 21.8 and 25.6 GPa. Beyond that the crystal would leave this path. It may fail there, or turn into a less symmetric form that carries more, which wasn't followed.", "r2SCAN": 31.2, "PBEsol": 31.8, "RPBE": 28.0}, {"member": "C54 RuAl2", "note": "In r²SCAN the path becomes unstable at about 9.8% strain and 24.5 GPa, which is 80% of its highest stress, by a soft phonon at Γ. Beyond that the crystal would leave this path. It may fail there, or turn into a less symmetric form that carries more, which wasn't followed.", "r2SCAN": 30.6, "PBEsol": 29.4, "RPBE": 25.7, "HSE06": 30.9}], "agreement": {"margin": 0.2, "all methods": {"on_each_member's_sign": {"agree": 2, "disagree": 0}, "on_each_pair's_order": {"agree": 1, "disagree": 0}}, "PBEsol against r2SCAN": {"on_each_member's_sign": {"agree": 2, "disagree": 0}, "on_each_pair's_order": {"agree": 1, "disagree": 0}, "mean_difference": -0.3, "mean_absolute_difference_as_percent_of_the_mean_size": 2.9, "mean_absolute_difference_in_changes_between_members_as_percent_of_their_mean_size": 300.0}, "RPBE against r2SCAN": {"on_each_member's_sign": {"agree": 2, "disagree": 0}, "on_each_pair's_order": {"agree": 1, "disagree": 0}, "mean_difference": -4.05, "mean_absolute_difference_as_percent_of_the_mean_size": 13.1, "mean_absolute_difference_in_changes_between_members_as_percent_of_their_mean_size": 283.3}}}, {"quantity": "the strain at the peak, in per cent", "methods_and_checks": [{"for": ["C54 TiSi2"], "about": "The ideal strength is the first peak of the true stress against the engineering strain, along a path that keeps the cell's periodicity and the symmetry that the load leaves. It is an upper bound for a crystal with no defects, and real ones usually fail far below it. Each functional followed its own path in VASP 6.6.1 (a patched build). On the cases calculated so far, the main method missed its check against published measurements, most of them taken from abstracts or at second hand: the limit in tension should be at least the strength of the best whiskers, nanowires and sheets, and was 2.4 times that at the median of 31 axes. But it was over 10% below in 5, mostly fcc metals along [1 1 0], whose measurements are themselves doubtful. Over all, the order was right in 84% of the pairs whose measurements differ by over 30%."}, {"for": ["C54 RuAl2"], "about": "The ideal strength is the first peak of the true stress against the engineering strain, along a path that keeps the cell's periodicity and the symmetry that the load leaves. It is an upper bound for a crystal with no defects, and real ones usually fail far below it. Each functional followed its own path in VASP 6.6.1 (a patched build), but any value of HSE06's is an estimate from a single point. On the cases calculated so far, the main method missed its check against published measurements, most of them taken from abstracts or at second hand: the limit in tension should be at least the strength of the best whiskers, nanowires and sheets, and was 2.4 times that at the median of 31 axes. But it was over 10% below in 5, mostly fcc metals along [1 1 0], whose measurements are themselves doubtful. Over all, the order was right in 84% of the pairs whose measurements differ by over 30%."}], "members": [{"member": "C54 TiSi2", "note": "In r²SCAN the path becomes unstable at very roughly 8.5% strain and 23.4 GPa, which is 75% of its highest stress, by a long elastic wave that runs along about (1, 0, 0) in x, y and z and moves the atoms along (0, 0, 1). The tests place it only between 21.8 and 25.6 GPa. Beyond that the crystal would leave this path. It may fail there, or turn into a less symmetric form that carries more, which wasn't followed.", "r2SCAN": 22.5, "PBEsol": 22.5, "RPBE": 22.5}, {"member": "C54 RuAl2", "note": "In r²SCAN the path becomes unstable at about 9.8% strain and 24.5 GPa, which is 80% of its highest stress, by a soft phonon at Γ. Beyond that the crystal would leave this path. It may fail there, or turn into a less symmetric form that carries more, which wasn't followed.", "r2SCAN": 17.5, "PBEsol": 20.0, "RPBE": 17.5}], "agreement": {"margin": 2.0, "all methods": {"on_each_member's_sign": {"agree": 2, "disagree": 0}, "on_each_pair's_order": {"agree": 1, "disagree": 0}}, "PBEsol against r2SCAN": {"on_each_member's_sign": {"agree": 2, "disagree": 0}, "on_each_pair's_order": {"agree": 1, "disagree": 0}, "mean_difference": 1.25, "mean_absolute_difference_as_percent_of_the_mean_size": 6.2, "mean_absolute_difference_in_changes_between_members_as_percent_of_their_mean_size": 50.0}, "RPBE against r2SCAN": {"on_each_member's_sign": {"agree": 2, "disagree": 0}, "on_each_pair's_order": {"agree": 1, "disagree": 0}, "mean_difference": 0.0, "mean_absolute_difference_as_percent_of_the_mean_size": 0.0, "mean_absolute_difference_in_changes_between_members_as_percent_of_their_mean_size": 0.0}}}]}